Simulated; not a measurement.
{"formula": "Sr6Sb2O11", "space_group": "P1", "property": "Bader charges", "method": {"name": "r²SCAN, with Bader's analysis of the density", "program": "our DFT code", "known_error": "In our tests on over 100 crystals, our DFT code's and VASP's mean charges of an element differed by 0.01 e in the median, and by about 0.3 e at most, in perchlorates, where our DFT code's match a calculation with all the electrons."}, "notes": ["Sites are numbered by element in the order of the structure's list, and are given only where an element's atoms differ by 0.05 e or more.", "A Bader charge is not an oxidation state: in a salt it's usually smaller, and in an alloy it also counts how the atoms share the space.", "Our own script averages the atoms' charges, and gives any maximum of the density on a bond between two like atoms of a non-metal or metalloid to those atoms.", "The values leave out spin–orbit coupling.", "The remaining notes are on the crystal's structure and ground state.", "The gap in r²SCAN is typically 20 to 30% too narrow, by our tests."], "structure": {"cell": {"a": 5.948, "b": 5.956, "c": 19.38, "alpha": 90.85, "beta": 97.53, "gamma": 119.75}, "sites": [["Sr", "1a", 0, 0, 0], ["Sr", "1a", 0.0392, 0.9558, 0.1911], ["Sr", "1a", 0.1369, 0.519, 0.6911], ["Sr", "1a", 0.1825, 0.049, 0.374], ["Sr", "1a", 0.2415, 0.5969, 0.8732], ["Sr", "1a", 0.4626, 0.6796, 0.2881], ["Sr", "1a", 0.5185, 0.2337, 0.7873], ["Sr", "1a", 0.5602, 0.7243, 0.4702], ["Sr", "1a", 0.6227, 0.3133, 0.97], ["Sr", "1a", 0.7038, 0.2698, 0.1612], ["Sr", "1a", 0.7927, 0.8704, 0.6611], ["Sr", "1a", 0.905, 0.4214, 0.4997], ["Sb", "1a", 0.2708, 0.6344, 0.0805], ["Sb", "1a", 0.3496, 0.0704, 0.5805], ["Sb", "1a", 0.8173, 0.3566, 0.3305], ["Sb", "1a", 0.881, 0.9134, 0.8306], ["O", "1a", -0.0014, 0.629, 0.2664], ["O", "1a", 0.0463, 0.7874, 0.7669], ["O", "1a", 0.0827, 0.2792, 0.1107], ["O", "1a", 0.1583, 0.4793, 0.3929], ["O", "1a", 0.2342, 0.1501, 0.8846], ["O", "1a", 0.2932, 0.2042, 0.6628], ["O", "1a", 0.3262, 0.4988, 0.9984], ["O", "1a", 0.3493, 0.7383, 0.581], ["O", "1a", 0.405, 0.2559, 0.4988], ["O", "1a", 0.4121, 0.9901, 0.0505], ["O", "1a", 0.4697, 0.236, 0.2685], ["O", "1a", 0.5325, 0.676, 0.7736], ["O", "1a", 0.5325, 0.769, 0.1625], ["O", "1a", 0.6381, 0.0723, 0.3927], ["O", "1a", 0.709, 0.0308, 0.8947], ["O", "1a", 0.7338, 0.239, 0.61], ["O", "1a", 0.7629, 0.6032, 0.3874], ["O", "1a", 0.8433, 0.6369, 0.8935], ["O", "1a", 0.8846, 0.1182, 0.2757], ["O", "1a", 0.9206, 0.1954, 0.77], ["O", "1a", 0.9388, 0.6348, 0.0804], ["O", "1a", 0.9659, 0.8546, 0.5501]], "relaxed_in": "r²SCAN", "starting_structure": "a guess, made by putting other elements into another crystal's structure, and relaxing or resizing it with learned potentials"}, "values": {"mean_charges_e": {"Sr": 1.61, "Sb": 2.93, "O": -1.41}, "charges_of_unlike_sites_e": {"Sb1": 2.87, "Sb2": 2.87, "Sb3": 2.99, "Sb4": 2.99, "O1": -1.43, "O2": -1.43, "O3": -1.41, "O4": -1.43, "O5": -1.41, "O6": -1.37, "O7": -1.37, "O8": -1.4, "O9": -1.37, "O10": -1.41, "O11": -1.43, "O12": -1.42, "O13": -1.36, "O14": -1.43, "O15": -1.43, "O16": -1.41, "O17": -1.42, "O18": -1.43, "O19": -1.41, "O20": -1.42, "O21": -1.39, "O22": -1.41}, "mean_basin_volumes_Å3": {"Sr": 17.0, "Sb": 10.1, "O": 15.7}}, "ground_state": {"method": "r²SCAN", "program": "our DFT code", "energy_above_hull_meV_per_atom": 0, "magnetic_order": "none"}, "run_times": {"this_property": ["Our DFT code, r²SCAN single point with Bader charges (38 atoms, 84 k-points): 60 s on 16 vCPUs (AMD EPYC)."]}}